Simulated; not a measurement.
{"formula": "Ti5P3O", "space_group": "P6_3/mcm", "property": "plasma frequency and Fermi velocity", "method": {"name": "r²SCAN", "program": "The DFT code and BoltzTraP2 26.3.1", "known_error": "In our tests on 28 metals, its plasma frequencies missed the measured ones by 13% in the median and were mostly too high, most of all in the magnets Fe and FeSn, at 1.7 and 2.6 times the measured."}, "notes": ["BoltzTraP2 interpolated the bands from 8748 irreducible k-points. The sums over the Fermi surface are at 300 K, without spin–orbit coupling. The plasma frequency is Drude's, unscreened. All electrons are taken to have one mean free path λ, which isn't calculated. Correlations that make electrons heavier are left out."], "structure": {"cell": {"a": 7.169, "c": 5.2}, "sites": [["Ti", "4d", "1/3", "2/3", 0], ["Ti", "6g", 0.2417, 0, 0.25], ["P", "6g", 0.6004, 0, 0.25], ["O", "2b", 0, 0, 0]], "relaxed_in": "r²SCAN", "starting_structure": "a guess, made by putting other elements into another crystal's structure, and relaxing or resizing it with learned potentials"}, "values": {"plasma_frequency_eV": 2.71, "rms_fermi_velocity_1e5_m_per_s": 3.08, "resistivity_times_mean_free_path_1e-16_ohm_m2": 22.1, "lowest_plasma_frequency_eV": 2.33, "highest_plasma_frequency_eV": 3.35, "resistivity_times_mean_free_path_along_best_axis_1e-16_ohm_m2": 14.9, "resistivity_times_mean_free_path_along_worst_axis_1e-16_ohm_m2": 29.1}, "ground_state": {"method": "r²SCAN", "program": "dft", "energy_above_hull_meV_per_atom": 6, "magnetic_order": "none"}, "notes_on_the_results": {"notes": ["The plasma frequency is 2.33 eV in the ab plane and 3.35 along c, with a root mean square of 2.71. On their own k-mesh, these sums have 0.38 states per eV and atom at the Fermi level.", "The resistivity times λ is 29.1 × 10⁻¹⁶ Ω m² in the ab plane and 14.9 along c, with a harmonic mean of 22.1."]}, "run_times": {"this_property": ["r²SCAN single point with band energies, 20 runs (18 atoms, 288 k-points): from 11 s (bands at 40 k-points) to 64 s (bands at 1,458 k-points) on 16 vCPUs (AMD EPYC), summing to 12 min.", "BoltzTraP2, band interpolation and Boltzmann transport, 5 runs (18 atoms, 9 bands): from 3 s (40 irreducible k-points) to 19 s (1,260 irreducible k-points) on 4 vCPUs (AMD EPYC), summing to 35 s.", "BoltzTraP2, band interpolation and Boltzmann transport, 2 runs (18 atoms, 9 bands): 75 s (3,302 irreducible k-points) and 7.4 min (8,748 irreducible k-points) on 32 vCPUs (AMD EPYC).", "Together these used 8.0 vCPU-hours."]}}